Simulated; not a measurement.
{"material": "amorphous Si₁₆Se₈₄", "family": "chalcogenide glasses", "design": {"Ge": 0, "As": 0, "Sb": 0, "Si": 16, "Ga": 0, "chalcogens": {"Se": 100}}, "nominal_atomic_percent": {"Si": 16, "Se": 84.0}, "method": "One small cell of this glass, which a learned potential quenched from the melt. r²SCAN-D3 in the DFT code relaxed the atoms without spin, in a cell whose volume the potential had set, and HSE06 was run on the result. A gap lies between a cell's highest filled and lowest empty levels at Γ. The gap without tail states leaves about four orbitals per hundred atoms out of each band. The formation energy is from the elements' crystals, with no correction. The quench is many orders of magnitude faster than any real melt's, and the glass has no hydrogen or pores, so a deposited film may be denser or lighter. This composition may crystallise or unmix when it is really melted. In tests r²SCAN-D3 lowered the potential's resting cells by 20 to 75 meV/atom, so the potential's structures are approximate.", "check_against_measurements": "None of these values has been checked against measurements.", "atoms_in_the_cell": {"Se": 68, "Si": 13}, "shows_crystalline_order": false, "formation_energy_ev_per_atom": -0.147, "r2scan_gap_ev": 1.378, "r2scan_gap_without_tail_states_ev": 1.778, "hse06_gap_ev": 1.998, "hse06_gap_without_tail_states_ev": 2.431, "relaxation": {"converged": true, "steps": 39, "energy_change_ev": -4.701, "largest_force_left_ev_per_angstrom": 0.059}, "structure_from_the_learned_potential": {"cubic_cell_side_angstrom": 13.802, "positions_angstrom": {"Se": [[3.492, 11.78, 7.115], [8.732, 8.489, 9.353], [2.324, 0.767, 13.787], [13.677, 0.606, 8.401], [7.936, 4.817, 11.333], [6.34, 4.031, 8.542], [9.185, 4.759, 5.194], [13.727, 2.366, 2.384], [2.399, 9.31, 2.411], [12.747, 8.544, 4.299], [9.395, 1.591, 0.037], [5.873, 4.538, 12.434], [2.412, 4.563, 11.648], [6.894, 13.556, 7.126], [6.648, 9.892, 6.545], [12.148, 7.852, 12.489], [8.008, 7.266, 2.565], [7.207, 3.736, 2.165], [7.682, 10.57, 3.224], [12.928, 3.246, 10.757], [0.519, 11.859, 5.057], [3.469, 1.847, 1.721], [1.12, 6.083, 3.166], [11.994, 7.947, 8.044], [12.623, 9.991, 11.604], [5.245, 7.463, 9.101], [2.941, 5.21, 0.065], [2.107, 9.152, 12.909], [10.85, 4.745, 2.129], [0.18, 1.693, 0.119], [12.84, 3.544, 5.136], [5.989, 11.061, 9.832], [1.031, 9.583, 10.868], [0.814, 5.894, 0.85], [0.976, 2.239, 9.674], [6.835, 1.164, 11.179], [3.737, 1.533, 8.109], [2.876, 4.931, 7.209], [5.385, 2.66, 5.194], [10.399, 8.077, 4.226], [6.962, 12.109, 13.602], [4.267, 8.442, 12.238], [0.189, 5.249, 11.421], [13.044, 10.052, 7.749], [9.673, 12.602, 11.391], [3.96, 9.32, 4.175], [8.739, 6.706, 7.764], [0.087, 12.092, 2.757], [13.635, 6.405, 7.341], [5.62, 8.91, 0.325], [12.944, 12.921, 10.066], [9.801, 7.825, 12.61], [6.011, 6.327, 5.514], [2.224, 11.586, 1.903], [10.152, 1.444, 3.7], [3.894, 13.003, 5.13], [12.253, 4.509, 7.233], [3.334, 5.334, 3.467], [10.273, 12.637, 1.4], [10.642, 11.604, 5.155], [10.847, 10.345, 1.445], [9.442, 5.534, 13.009], [5.611, 2.212, 12.887], [6.903, 0.267, 2.748], [2.733, 8.242, 5.875], [1.886, 1.668, 3.449], [11.347, 0.447, 11.219], [6.019, 6.8, 1.306]], "Si": [[6.672, 9.204, 8.723], [12.582, 10.453, 5.529], [8.776, 5.156, 2.979], [8.469, 1.81, 2.145], [4.992, 0.756, 6.368], [8.174, 0.02, 12.642], [6.506, 6.152, 7.733], [4.591, 3.424, 7.2], [10.8, 3.591, 4.096], [3.735, 6.224, 5.544], [9.923, 10.181, 3.517], [5.716, 11.658, 7.65], [8.027, 12.321, 1.811]]}}, "structure_relaxed_by_dft": {"cubic_cell_side_angstrom": 13.802, "positions_angstrom": {"Se": [[3.586, 11.449, 6.744], [7.851, 7.945, 9.948], [3.747, 0.131, 0.138], [12.945, 1.402, 8.39], [9.603, 4.585, 10.941], [5.317, 3.92, 8.817], [8.962, 4.551, 5.005], [0.26, 1.232, 0.702], [1.211, 9.182, 2.36], [11.962, 8.521, 5.021], [9.94, 1.432, 13.536], [7.324, 4.764, 11.426], [3.163, 5.258, 11.714], [6.753, 13.469, 6.897], [6.96, 9.707, 6.797], [12.997, 7.88, 13.579], [7.446, 7.407, 2.93], [7.789, 4.073, 1.444], [7.474, 11.039, 3.211], [13.646, 3.916, 11.105], [0.162, 11.57, 5.938], [3.679, 2.024, 1.57], [0.904, 5.575, 2.728], [11.021, 7.943, 8.652], [13.346, 10.017, 12.659], [4.404, 7.619, 8.855], [2.637, 6.491, 13.61], [3.21, 10.689, 12.812], [10.972, 5.924, 2.487], [1.839, 0.63, 12.745], [12.825, 4.121, 5.36], [5.506, 11.061, 9.693], [1.492, 10.14, 11.341], [1.072, 4.798, 0.585], [0.831, 2.254, 9.764], [7.262, 1.085, 10.802], [3.346, 1.017, 7.921], [2.151, 4.448, 6.958], [5.101, 2.549, 5.276], [9.59, 8.379, 4.995], [7.11, 12.499, 13.611], [4.573, 8.708, 12.269], [1.198, 5.707, 10.468], [11.838, 10.116, 8.479], [9.808, 12.235, 11.309], [2.968, 8.824, 3.872], [7.912, 6.513, 8.062], [13.41, 12.315, 3.737], [12.939, 6.565, 8.281], [6.334, 8.422, 13.674], [12.943, 13.038, 9.293], [10.712, 7.474, 13.104], [5.392, 6.084, 5.636], [1.309, 11.531, 2.351], [11.092, 2.233, 2.875], [3.777, 12.773, 4.794], [12.022, 4.576, 7.548], [3.144, 4.976, 3.357], [10.569, 12.441, 1.456], [10.326, 11.898, 5.411], [10.8, 10.146, 1.977], [10.691, 5.133, 12.938], [6.502, 2.726, 12.304], [7.684, 0.763, 2.806], [1.909, 7.759, 5.687], [1.704, 1.232, 2.546], [12.01, 13.108, 11.421], [5.566, 6.881, 1.587]], "Si": [[6.191, 9.062, 8.845], [11.967, 10.489, 6.188], [8.748, 5.52, 2.914], [9.082, 2.197, 1.742], [4.735, 0.501, 6.178], [8.527, 0.017, 12.378], [5.662, 5.981, 7.907], [3.961, 3.08, 7.194], [10.984, 4.223, 4.014], [3.119, 5.838, 5.446], [9.572, 10.384, 3.874], [5.765, 11.52, 7.454], [8.296, 12.615, 1.777]]}}, "run_times": ["a learned potential's quench at 0.5 K/ps in LAMMPS, 4 melts to a run, 4 runs (400 atoms): 4,218 to 4,241 s each on 4 vCPUs (Intel Xeon).", "a learned potential's quench of 6 small cells in LAMMPS (81 atoms): 211 s on 4 vCPUs (AMD EPYC).", "r²SCAN-D3 relaxation, 6 runs (81 atoms): 183 to 1,040 s each on 16 vCPUs (AMD EPYC, Intel Xeon).", "r²SCAN-D3 single point, 6 runs (81 atoms): 10 to 21 s each on 16 vCPUs (AMD EPYC).", "HSE06 single point, 5 runs (81 atoms): 32 to 56 s each on 16 vCPUs (AMD EPYC).", "HSE06 single point (81 atoms): 367 s on 16 vCPUs (AMD EPYC)."]}